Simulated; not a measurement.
{"formula": "InAlF4", "space_group": "I4/mcm", "property": "elastic stiffness", "method": {"name": "r²SCAN, from the stresses under small strains with the atoms relaxed, at 0 K", "program": "dft", "known_error": "In our tests of r²SCAN on semiconductors and insulators without moments, the bulk modulus was typically 6% from the measured one (167 crystals), and the shear modulus 4%, mostly too high (57)."}, "notes": ["The remaining notes are on the crystal's structure and ground state.", "The gap of a halide in r²SCAN is typically 25 to 35% too narrow, by our tests."], "caution": "Some of these results are doubtful; see the notes after them.", "values": {"bulk_modulus_GPa": null, "shear_modulus_GPa": null, "young_modulus_GPa": null, "poisson_ratio": null, "elastically_stable": null, "elastic_constants_GPa": null, "density_g_per_cm3": 4.41}, "structure": {"cell": {"a": 5.072, "c": 12.762}, "sites": [["In", "4b", 0, 0.5, 0.25], ["Al", "4c", 0, 0, 0], ["F", "8f", 0, 0, 0.1392], ["F", "8h", 0.2031, 0.7031, 0]], "relaxed_in": "r²SCAN", "starting_structure": "a guess, made by putting other elements into another crystal's structure, and relaxing or resizing it with learned potentials"}, "ground_state": {"method": "r²SCAN", "program": "dft", "energy_above_hull_meV_per_atom": 39, "magnetic_order": "none"}, "notes_on_the_results": {"notes": ["A strain of about 1% moves atoms by up to 0.49 Å, and that cell ends about 16 meV per atom below the relaxed crystal. So the crystal is unstable, or only a small barrier keeps it from a lower structure, and there are no reliable elastic constants. Atoms of the site F1, counting that element's sites in the structure's order, move furthest, one of them roughly along b, under the strain ε₂ = −1%, ε₅ = +1.5% (x along a and y in the plane of a and b).", "A linear fit to the stresses all the same gives, in GPa, C₁₁ = 79.7, C₁₂ = 23.3, C₁₃ = 22.0, C₃₃ = 44.8, C₄₄ = 3.7, C₆₆ = 58.4 (atoms relaxed under strains of about 1%, x along a and y in the plane of a and b). Hill's mean of those gives a bulk modulus of 36.3 GPa and a shear modulus of 14.9 GPa. These numbers may be far off, and don't count as results.", "That fit includes the lower structure's stress, so its numbers aren't this crystal's.", "The remaining notes are on the crystal's structure and ground state.", "Another structure of this formula, one built by analogy with a form of TlAlF₄, in space group Imma, lies 17 meV per atom below the crystal."]}, "run_times": {"this_property": ["r²SCAN relaxation in a fixed cell for the elastic constants, 4 runs (12 atoms, 147 k-points): from 12 s (7 steps) to 21 s (9 steps) on 16 vCPUs (AMD EPYC), summing to 65 s."]}}